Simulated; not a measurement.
{"formula": "BaCl2F8", "space_group": "I-4", "property": "Bader charges", "method": {"name": "r²SCAN, with Bader's analysis of the density", "program": "our DFT code", "known_error": "In our tests on over 100 crystals, our DFT code's and VASP's mean charges of an element differed by 0.01 e in the median, and by about 0.3 e at most, in perchlorates, where our DFT code's match a calculation with all the electrons."}, "notes": ["Sites are numbered by element in the order of the structure's list, and are given only where an element's atoms differ by 0.05 e or more.", "A Bader charge is not an oxidation state: in a salt it's usually smaller, and in an alloy it also counts how the atoms share the space.", "Our own script averages the atoms' charges, and gives any maximum of the density on a bond between two like atoms of a non-metal or metalloid to those atoms.", "The remaining notes are on the crystal's structure and ground state.", "The gap of a halide in r²SCAN is typically 25 to 35% too narrow, by our tests."], "structure": {"cell": {"a": 9.378, "c": 7.88}, "sites": [["Ba", "2a", 0, 0, 0], ["Ba", "2c", 0, 0.5, 0.25], ["Cl", "8g", 0.1569, 0.2222, 0.6329], ["F", "8g", 0.0152, 0.8094, 0.7171], ["F", "8g", 0.0543, 0.7862, 0.26], ["F", "8g", 0.0985, 0.3824, 0.5381], ["F", "8g", 0.1593, 0.2538, 0.0473]], "relaxed_in": "r²SCAN", "starting_structure": "a guess, made by putting other elements into another crystal's structure, and relaxing or resizing it with learned potentials"}, "values": {"mean_charges_e": {"Ba": 1.79, "Cl": 1.25, "F": -0.54}, "charges_of_unlike_sites_e": {"F1": -0.5, "F2": -0.58, "F3": -0.51, "F4": -0.56}, "mean_basin_volumes_Å3": {"Ba": 23.5, "Cl": 15.2, "F": 14.5}}, "ground_state": {"method": "r²SCAN", "program": "our DFT code", "energy_above_hull_meV_per_atom": 0, "magnetic_order": "none"}, "run_times": {"this_property": ["Our DFT code, r²SCAN single point with Bader charges (22 atoms, 108 k-points): 47 s on 4 vCPUs (Intel Xeon)."]}}